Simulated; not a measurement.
{"series": "Pairs of Hf on a site of La with a defect on a site of La in hexagonal La2O3, at the charge 0", "what_changes": "the partner", "about": "These values are gathered from the members' own records, and the series may have further members that aren't given here. A pair of members is compared in the methods that have both. The methods disagree on it if two put it in opposite orders, each by more than any stated margin, and it's otherwise too close to tell if one is within that margin. Signs are counted likewise. A percentage is null where the mean size is within the margin. Agreement between methods doesn't show that they're right.", "quantities": [{"quantity": "the relaxation volume, in Å³", "methods_and_checks": ["Plane-wave PAW DFT, from supercells' stresses, with each method on its own lattice. Against measurements, and as a share of their mean size, HSE06 missed the volumes of 12 dopants in Si, Ge, GaAs and diamond by 20% on average, the pressure shifts of 16 levels in Si, Ge, GaAs and InP by 19%, and the traceless dipoles of 6 defects in Si and diamond by 26%, with every clear sign right. Most of those levels' shifts are largely the band's own. No other host was checked, and so no oxide or nitride."], "members": [{"member": "Hf on a site of La", "HSE06": -3.1, "DD-r²SCAN": -5.8, "r²SCAN": -6.0, "HSEsol": -5.4}, {"member": "Sr on a site of La", "HSE06": 0.7, "DD-r²SCAN": -1.4, "r²SCAN": -1.1}, {"member": "Y on a site of La", "HSE06": -3.6, "DD-r²SCAN": -5.9, "r²SCAN": -5.9}, {"member": "Zr on a site of La", "HSE06": -3.8, "DD-r²SCAN": -6.4, "r²SCAN": -6.5}, {"member": "a vacancy of La", "HSE06": 6.6, "DD-r²SCAN": 4.0, "r²SCAN": 4.1}], "agreement": {"margin": 0.7, "all methods": {"on_each_member's_sign": {"agree": 4, "disagree": 0, "too_close_to_tell": 1}, "on_each_pair's_order": {"agree": 7, "disagree": 0, "too_close_to_tell": 3}}, "DD-r²SCAN against HSE06": {"on_each_member's_sign": {"agree": 4, "disagree": 0, "too_close_to_tell": 1}, "on_each_pair's_order": {"agree": 7, "disagree": 0, "too_close_to_tell": 3}, "mean_difference": -2.46, "mean_absolute_difference_as_percent_of_the_mean_size": 69.1, "mean_absolute_difference_in_changes_between_members_as_percent_of_their_mean_size": 6.0}, "r²SCAN against HSE06": {"on_each_member's_sign": {"agree": 4, "disagree": 0, "too_close_to_tell": 1}, "on_each_pair's_order": {"agree": 7, "disagree": 0, "too_close_to_tell": 3}, "mean_difference": -2.44, "mean_absolute_difference_as_percent_of_the_mean_size": 68.5, "mean_absolute_difference_in_changes_between_members_as_percent_of_their_mean_size": 10.4}}}]}